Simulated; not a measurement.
{"formula": "RbCr3Se3", "space_group": "P6_3/m", "property": "altermagnetism and spin splitting", "method": {"name": "r²SCAN", "program": "dft", "known_error": "Its classing of a given order agreed with a second analysis for all 137 antiferromagnets in our tests, so it is as sure as the calculated order and structure."}, "notes": ["In the calculated order, spins are opposed in all of the Cr–Cr pairs at 2.85 Å and in none at 3.01 Å. The real crystal's pattern can be another.", "The remaining notes are on the crystal's structure and ground state.", "r²SCAN can choose the wrong magnetic order, or give one to a crystal that really has none."], "caution": "The crystal's structure or ground state is in some doubt; see the notes after the results.", "structure": {"cell": {"a": 9.325, "c": 4.532}, "sites": [["Rb", "2c", "1/3", "2/3", 0.25], ["Cr", "6h", 0.033, 0.2005, 0.25], ["Se", "6h", 0.338, 0.2817, 0.25]], "relaxed_in": "r²SCAN", "starting_structure": "a guess, made by putting other elements into another crystal's structure, and relaxing or resizing it with learned potentials"}, "values": {"is_altermagnet": false, "largest_spin_moment_within_a_sphere_μB": 3.25}, "ground_state": {"method": "r²SCAN", "program": "dft", "energy_above_hull_meV_per_atom": 0, "magnetic_order": "antiferromagnetic"}, "notes_on_the_results": {"notes": ["It isn't an altermagnet, since an inversion takes one spin's atoms to the other's, which makes the two spins' bands the same at every k-point. None of the orders that were searched is one.", "The remaining notes are on the crystal's structure and ground state.", "Without a U, the gap in r²SCAN of a compound with moments on an open d shell can be several times too narrow."]}}